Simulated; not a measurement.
{"series": "Clusters of 5 atoms on monolayer WSe₂", "what_changes": "the metal", "about": "These values are gathered from the members' own records, and the series may have further members that aren't given here. A pair of members is compared in the methods that have both. The methods disagree on it if two put it in opposite orders, each by more than any stated margin, and it's otherwise too close to tell if one is within that margin. Signs are counted likewise. A percentage is null where the mean size is within the margin. Agreement between methods doesn't show that they're right.", "quantities": [{"quantity": "heaped less flat, for the whole cluster (positive if flat is lower), in eV", "methods_and_checks": ["Slab DFT in our DFT code, on the lowest flat and heaped clusters that a search with learned potentials and DFT found. Each semilocal method relaxed those, and any hybrid's or VASP's values are single points. A positive binding is a gain. One that breaks or much stretches a bond of the slab counts as reacted, and is used only where no other was found, or where most clusters react. A cluster is heaped if an atom sits on top of others, or stands over 1.2 Å above one and clearly further from the slab, so an upright one counts. Any other is called flat, and can be tilted, puckered or even three-dimensional. Either may be a saddle. This method missed our own marks against measurements. In r²SCAN+rVV10, dimers' binding on metals had a median error of 47% (0.09 eV; always guessing the measured median gives 34%), too strong in 6 of 14, with the right sign in 10 of 11 changes over 0.1 eV. Lone atoms' binding, nearly all on metals, had a median error of 26% (0.53 eV; always guessing the measured median gives 15%), too strong in 21 of 26, with the right sign in 48 of 62 changes over 0.1 eV. Whether the flat cluster of six is the lower gave the observed wetting in 50 of 59 pairs, and wrongly said 'wets' in 9 and 'does not wet' in 0, while guessing that metals alone are wetted gets 50. No nitride, silica or passivated face was among these. The search can miss a form's lowest cluster, and the slab, its mesh or a sheet's cell can be too small. A search of twice the effort from another seed, on 25 random pairs whose surface mostly stays intact, ended over 0.1 eV lower for 8 of 129 structures and as much higher for 1 (by at most 1.2 eV, or 11% of that one's binding against free atoms). It found 6 forms that the first hadn't, and missed 3. With a denser mesh (and a metal one layer thicker) or a wider sheet, the binding per atom of 12 clusters of four against free atoms moved by at most 0.09 eV (2%). Heaped less flat moved by at most 0.11 eV (10% of its mean size), but for one case whose new search missed the lowest heap, by 2.0 eV."], "members": [{"member": "Ag", "note": "Its flat form's atoms differ in height by 1.1 Å, so that form isn't a level layer. Its own record lists doubts.", "r²SCAN+rVV10": 0.03, "PBEsol": 0.03, "rev-vdW-DF2": 0.04}, {"member": "Al", "note": "Its own record lists doubts.", "r²SCAN+rVV10": -0.1, "PBEsol": -0.33, "rev-vdW-DF2": -0.16}, {"member": "Au", "note": "Its flat form's atoms differ in height by 1.0 Å, so that form isn't a level layer. Its own record lists doubts.", "r²SCAN+rVV10": -0.09, "PBEsol": -0.15, "rev-vdW-DF2": -0.1}, {"member": "Co", "note": "A reacted structure lies 2.6 eV lower in r²SCAN+rVV10. Its own record lists doubts.", "r²SCAN+rVV10": -0.4, "PBEsol": -1.07, "rev-vdW-DF2": -0.88}, {"member": "Cu", "note": "Its flat form's atoms differ in height by 0.8 Å, so that form isn't a level layer.", "r²SCAN+rVV10": -0.05, "PBEsol": 0.0, "rev-vdW-DF2": -0.01}, {"member": "Fe", "note": "Its own record lists doubts.", "r²SCAN+rVV10": -1.0, "PBEsol": -1.19, "rev-vdW-DF2": -0.98}, {"member": "In", "note": "Its own record lists doubts.", "r²SCAN+rVV10": 0.0, "PBEsol": -0.09, "rev-vdW-DF2": 0.03}, {"member": "Ir", "note": "Its own record lists doubts.", "r²SCAN+rVV10": -1.75, "PBEsol": -1.8, "rev-vdW-DF2": -1.8}, {"member": "Mg", "note": "Its own record lists doubts.", "r²SCAN+rVV10": 0.22, "PBEsol": 0.32, "rev-vdW-DF2": 0.27}, {"member": "Mn", "note": "Its own record lists doubts.", "r²SCAN+rVV10": -0.51, "PBEsol": -1.06, "rev-vdW-DF2": -1.08}, {"member": "Mo", "note": "Its own record lists doubts.", "PBEsol": -1.77, "rev-vdW-DF2": -1.49}, {"member": "Nb", "note": "Its own record lists doubts.", "PBEsol": -1.87, "rev-vdW-DF2": -1.56}, {"member": "Ni", "note": "Its flat form's atoms differ in height by 1.3 Å, so that form isn't a level layer. A reacted structure lies 3.2 eV lower in r²SCAN+rVV10. Its own record lists doubts.", "r²SCAN+rVV10": -0.9, "PBEsol": -0.69, "rev-vdW-DF2": -0.82}, {"member": "Pd", "note": "Its own record lists doubts.", "r²SCAN+rVV10": -0.35, "PBEsol": -0.07, "rev-vdW-DF2": -0.41}, {"member": "Pt", "note": "Its own record lists doubts.", "r²SCAN+rVV10": -1.4}, {"member": "Re", "note": "Its own record lists doubts.", "r²SCAN+rVV10": -2.02, "PBEsol": -2.16, "rev-vdW-DF2": -1.98}, {"member": "Ru", "note": "Its own record lists doubts.", "PBEsol": -1.89, "rev-vdW-DF2": -1.7}, {"member": "Sb", "note": "Its own record lists doubts.", "r²SCAN+rVV10": -0.93, "PBEsol": -1.03, "rev-vdW-DF2": -0.81}, {"member": "Sn", "note": "Its own record lists doubts.", "r²SCAN+rVV10": -0.84, "rev-vdW-DF2": -0.84}, {"member": "Ta", "note": "Its flat form's atoms differ in height by 1.3 Å, so that form isn't a level layer. A reacted structure lies 2.1 eV lower in r²SCAN+rVV10. Its own record lists doubts.", "r²SCAN+rVV10": -2.11, "PBEsol": -2.2, "rev-vdW-DF2": -2.06}, {"member": "Ti", "note": "A reacted structure lies 2.7 eV lower in r²SCAN+rVV10. Its own record lists doubts.", "r²SCAN+rVV10": -0.89, "PBEsol": -0.56, "rev-vdW-DF2": -0.85}, {"member": "W", "note": "Its own record lists doubts.", "r²SCAN+rVV10": -2.46, "PBEsol": -2.57, "rev-vdW-DF2": -2.43}, {"member": "Zn", "note": "Its own record lists doubts.", "r²SCAN+rVV10": -0.01, "PBEsol": 0.01, "rev-vdW-DF2": 0.01}]}, {"quantity": "binding per atom, against lone adatoms, in eV", "methods_and_checks": ["Slab DFT in our DFT code, on the lowest flat and heaped clusters that a search with learned potentials and DFT found. Each semilocal method relaxed those, and any hybrid's or VASP's values are single points. A positive binding is a gain. One that breaks or much stretches a bond of the slab counts as reacted, and is used only where no other was found, or where most clusters react. A cluster is heaped if an atom sits on top of others, or stands over 1.2 Å above one and clearly further from the slab, so an upright one counts. Any other is called flat, and can be tilted, puckered or even three-dimensional. Either may be a saddle. This method missed our own marks against measurements. In r²SCAN+rVV10, dimers' binding on metals had a median error of 47% (0.09 eV; always guessing the measured median gives 34%), too strong in 6 of 14, with the right sign in 10 of 11 changes over 0.1 eV. Lone atoms' binding, nearly all on metals, had a median error of 26% (0.53 eV; always guessing the measured median gives 15%), too strong in 21 of 26, with the right sign in 48 of 62 changes over 0.1 eV. Whether the flat cluster of six is the lower gave the observed wetting in 50 of 59 pairs, and wrongly said 'wets' in 9 and 'does not wet' in 0, while guessing that metals alone are wetted gets 50. No nitride, silica or passivated face was among these. The search can miss a form's lowest cluster, and the slab, its mesh or a sheet's cell can be too small. A search of twice the effort from another seed, on 25 random pairs whose surface mostly stays intact, ended over 0.1 eV lower for 8 of 129 structures and as much higher for 1 (by at most 1.2 eV, or 11% of that one's binding against free atoms). It found 6 forms that the first hadn't, and missed 3. With a denser mesh (and a metal one layer thicker) or a wider sheet, the binding per atom of 12 clusters of four against free atoms moved by at most 0.09 eV (2%). Heaped less flat moved by at most 0.11 eV (10% of its mean size), but for one case whose new search missed the lowest heap, by 2.0 eV."], "members": [{"member": "Ag", "note": "Its flat form's atoms differ in height by 1.1 Å, so that form isn't a level layer. Its own record lists doubts.", "r²SCAN+rVV10": 1.04, "PBEsol": 1.03, "rev-vdW-DF2": 0.96}, {"member": "Al", "note": "Its own record lists doubts.", "r²SCAN+rVV10": 1.1, "PBEsol": 1.01, "rev-vdW-DF2": 0.91}, {"member": "Au", "note": "Its flat form's atoms differ in height by 1.0 Å, so that form isn't a level layer. Its own record lists doubts.", "r²SCAN+rVV10": 1.34, "PBEsol": 1.29, "rev-vdW-DF2": 1.2}, {"member": "Bi", "note": "Its own record lists doubts.", "r²SCAN+rVV10": 1.72, "PBEsol": 2.09, "rev-vdW-DF2": 1.94}, {"member": "Co", "note": "A reacted structure lies 2.6 eV lower in r²SCAN+rVV10. Its own record lists doubts.", "r²SCAN+rVV10": 0.89, "PBEsol": 0.73, "rev-vdW-DF2": 0.84}, {"member": "Cu", "note": "Its flat form's atoms differ in height by 0.8 Å, so that form isn't a level layer.", "r²SCAN+rVV10": 1.06, "PBEsol": 1.0, "rev-vdW-DF2": 1.06}, {"member": "Fe", "note": "Its own record lists doubts.", "r²SCAN+rVV10": 1.3, "PBEsol": 1.14, "rev-vdW-DF2": 1.25}, {"member": "In", "note": "Its own record lists doubts.", "r²SCAN+rVV10": 0.79, "PBEsol": 0.8, "rev-vdW-DF2": 0.69}, {"member": "Ir", "note": "Its own record lists doubts.", "r²SCAN+rVV10": 1.9, "PBEsol": 1.75, "rev-vdW-DF2": 1.86}, {"member": "Mg", "note": "Its own record lists doubts.", "r²SCAN+rVV10": 0.47, "PBEsol": 0.45, "rev-vdW-DF2": 0.3}, {"member": "Mn", "note": "Its own record lists doubts.", "r²SCAN+rVV10": 1.02}, {"member": "Mo", "note": "Its own record lists doubts.", "r²SCAN+rVV10": 2.17}, {"member": "Nb", "note": "Its own record lists doubts.", "r²SCAN+rVV10": 2.39}, {"member": "Ni", "note": "Its flat form's atoms differ in height by 1.3 Å, so that form isn't a level layer. A reacted structure lies 3.2 eV lower in r²SCAN+rVV10. Its own record lists doubts.", "r²SCAN+rVV10": 0.24, "PBEsol": 0.12, "rev-vdW-DF2": 0.22}, {"member": "Pd", "note": "Its own record lists doubts.", "r²SCAN+rVV10": 0.43, "PBEsol": 0.32, "rev-vdW-DF2": 0.44}, {"member": "Pt", "note": "Its own record lists doubts.", "r²SCAN+rVV10": 1.18, "PBEsol": 1.0, "rev-vdW-DF2": 1.12}, {"member": "Re", "note": "Its own record lists doubts.", "r²SCAN+rVV10": 3.34, "PBEsol": 3.55, "rev-vdW-DF2": 3.57}, {"member": "Ru", "note": "Its own record lists doubts.", "r²SCAN+rVV10": 1.44, "PBEsol": 1.61, "rev-vdW-DF2": 1.67}, {"member": "Sb", "note": "Its own record lists doubts.", "r²SCAN+rVV10": 2.02, "PBEsol": 2.3, "rev-vdW-DF2": 2.12}, {"member": "Sn", "note": "Its own record lists doubts.", "r²SCAN+rVV10": 1.66, "PBEsol": 1.82}, {"member": "Ta", "note": "Its flat form's atoms differ in height by 1.3 Å, so that form isn't a level layer. A reacted structure lies 2.1 eV lower in r²SCAN+rVV10. Its own record lists doubts.", "r²SCAN+rVV10": 3.07}, {"member": "Ti", "note": "A reacted structure lies 2.7 eV lower in r²SCAN+rVV10. Its own record lists doubts.", "r²SCAN+rVV10": 1.32}, {"member": "W", "note": "Its own record lists doubts.", "r²SCAN+rVV10": 3.31}, {"member": "Zn", "note": "Its own record lists doubts.", "r²SCAN+rVV10": 0.33, "PBEsol": 0.35, "rev-vdW-DF2": 0.15}]}, {"quantity": "energy per atom over the bulk metal, in eV", "methods_and_checks": ["Slab DFT in our DFT code, on the lowest flat and heaped clusters that a search with learned potentials and DFT found. Each semilocal method relaxed those, and any hybrid's or VASP's values are single points. A positive binding is a gain. One that breaks or much stretches a bond of the slab counts as reacted, and is used only where no other was found, or where most clusters react. A cluster is heaped if an atom sits on top of others, or stands over 1.2 Å above one and clearly further from the slab, so an upright one counts. Any other is called flat, and can be tilted, puckered or even three-dimensional. Either may be a saddle. This method missed our own marks against measurements. In r²SCAN+rVV10, dimers' binding on metals had a median error of 47% (0.09 eV; always guessing the measured median gives 34%), too strong in 6 of 14, with the right sign in 10 of 11 changes over 0.1 eV. Lone atoms' binding, nearly all on metals, had a median error of 26% (0.53 eV; always guessing the measured median gives 15%), too strong in 21 of 26, with the right sign in 48 of 62 changes over 0.1 eV. Whether the flat cluster of six is the lower gave the observed wetting in 50 of 59 pairs, and wrongly said 'wets' in 9 and 'does not wet' in 0, while guessing that metals alone are wetted gets 50. No nitride, silica or passivated face was among these. The search can miss a form's lowest cluster, and the slab, its mesh or a sheet's cell can be too small. A search of twice the effort from another seed, on 25 random pairs whose surface mostly stays intact, ended over 0.1 eV lower for 8 of 129 structures and as much higher for 1 (by at most 1.2 eV, or 11% of that one's binding against free atoms). It found 6 forms that the first hadn't, and missed 3. With a denser mesh (and a metal one layer thicker) or a wider sheet, the binding per atom of 12 clusters of four against free atoms moved by at most 0.09 eV (2%). Heaped less flat moved by at most 0.11 eV (10% of its mean size), but for one case whose new search missed the lowest heap, by 2.0 eV."], "members": [{"member": "Ag", "note": "Its flat form's atoms differ in height by 1.1 Å, so that form isn't a level layer. Its own record lists doubts.", "r²SCAN+rVV10": 1.43, "PBEsol": 1.37, "rev-vdW-DF2": 1.22}, {"member": "Al", "note": "Its own record lists doubts.", "r²SCAN+rVV10": 1.63, "PBEsol": 1.56, "rev-vdW-DF2": 1.37}, {"member": "Au", "note": "Its flat form's atoms differ in height by 1.0 Å, so that form isn't a level layer. Its own record lists doubts.", "r²SCAN+rVV10": 1.53, "PBEsol": 1.43, "rev-vdW-DF2": 1.31}, {"member": "Co", "note": "A reacted structure lies 2.6 eV lower in r²SCAN+rVV10. Its own record lists doubts.", "r²SCAN+rVV10": 2.3, "PBEsol": 2.39, "rev-vdW-DF2": 2.25}, {"member": "Cu", "note": "Its flat form's atoms differ in height by 0.8 Å, so that form isn't a level layer.", "r²SCAN+rVV10": 1.76, "PBEsol": 1.7, "rev-vdW-DF2": 1.53}, {"member": "Fe", "note": "Its own record lists doubts.", "r²SCAN+rVV10": 2.31, "PBEsol": 2.4, "rev-vdW-DF2": 2.24}, {"member": "Ir", "note": "Its own record lists doubts.", "PBEsol": 3.17, "rev-vdW-DF2": 3.01}, {"member": "Mg", "note": "Its own record lists doubts.", "r²SCAN+rVV10": 1.09, "PBEsol": 0.96, "rev-vdW-DF2": 0.81}, {"member": "Mo", "note": "Its own record lists doubts.", "r²SCAN+rVV10": 3.09, "PBEsol": 3.02, "rev-vdW-DF2": 2.92}, {"member": "Nb", "note": "Its own record lists doubts.", "r²SCAN+rVV10": 2.69, "PBEsol": 2.63, "rev-vdW-DF2": 2.57}, {"member": "Ni", "note": "Its flat form's atoms differ in height by 1.3 Å, so that form isn't a level layer. A reacted structure lies 3.2 eV lower in r²SCAN+rVV10. Its own record lists doubts.", "r²SCAN+rVV10": 2.01, "PBEsol": 1.95, "rev-vdW-DF2": 1.87}, {"member": "Pd", "note": "Its own record lists doubts.", "r²SCAN+rVV10": 1.76, "PBEsol": 1.74, "rev-vdW-DF2": 1.62}, {"member": "Pt", "note": "Its own record lists doubts.", "r²SCAN+rVV10": 2.26, "PBEsol": 2.24, "rev-vdW-DF2": 2.11}, {"member": "Re", "note": "Its own record lists doubts.", "r²SCAN+rVV10": 3.82, "PBEsol": 3.72, "rev-vdW-DF2": 3.57}, {"member": "Ru", "note": "Its own record lists doubts.", "r²SCAN+rVV10": 3.06, "PBEsol": 3.09, "rev-vdW-DF2": 2.97}, {"member": "Ta", "note": "Its flat form's atoms differ in height by 1.3 Å, so that form isn't a level layer. A reacted structure lies 2.1 eV lower in r²SCAN+rVV10. Its own record lists doubts.", "r²SCAN+rVV10": 3.25, "PBEsol": 3.1, "rev-vdW-DF2": 3.01}, {"member": "Ti", "note": "A reacted structure lies 2.7 eV lower in r²SCAN+rVV10. Its own record lists doubts.", "r²SCAN+rVV10": 2.01, "PBEsol": 2.01, "rev-vdW-DF2": 1.96}, {"member": "W", "note": "Its own record lists doubts.", "r²SCAN+rVV10": 3.86, "PBEsol": 3.71, "rev-vdW-DF2": 3.55}, {"member": "Zn", "note": "Its own record lists doubts.", "r²SCAN+rVV10": 1.18, "PBEsol": 1.09, "rev-vdW-DF2": 0.81}]}]}